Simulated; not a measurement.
{"formula": "TaNb(PO4)3", "space_group": "R3c", "property": "Bader charges", "method": {"name": "r²SCAN, with Bader's analysis of the density", "program": "our DFT code", "known_error": "In our tests on over 100 crystals, our DFT code's and VASP's mean charges of an element differed by 0.01 e in the median, and by about 0.3 e at most, in perchlorates, where our DFT code's match a calculation with all the electrons."}, "notes": ["A Bader charge is not an oxidation state: in a salt it's usually smaller, and in an alloy it also counts how the atoms share the space.", "Our own script averages the atoms' charges, and gives any maximum of the density on a bond between two like atoms of a non-metal or metalloid to those atoms.", "The values leave out spin–orbit coupling.", "The remaining notes are on the crystal's structure and ground state.", "r²SCAN can choose the wrong magnetic order, or give one to a crystal that really has none."], "caution": "The crystal's structure or ground state is in some doubt; see the notes after the results.", "structure": {"cell": {"a": 8.797, "c": 21.93}, "sites": [["Ta", "6a", 0, 0, -0.001], ["Nb", "6a", 0, 0, 0.2165], ["P", "18b", 0.0052, 0.287, 0.108], ["O", "18b", 0.021, 0.2028, 0.7663], ["O", "18b", 0.0328, 0.1969, 0.0521], ["O", "18b", 0.1521, 0.4666, 0.832], ["O", "18b", 0.1725, 0.4686, 0.1149]], "relaxed_in": "r²SCAN", "starting_structure": "a guess, made by putting other elements into another crystal's structure, and relaxing or resizing it with learned potentials"}, "values": {"mean_charges_e": {"Ta": 3.16, "Nb": 2.7, "P": 3.92, "O": -1.47}, "mean_basin_volumes_Å3": {"Ta": 9.0, "Nb": 10.3, "P": 2.8, "O": 16.5}}, "ground_state": {"method": "r²SCAN", "program": "our DFT code", "energy_above_hull_meV_per_atom": 0, "magnetic_order": "ferromagnetic", "kind_of_order_is_decided_in_this_method": false}, "notes_on_the_results": {"notes": ["The basins leave out 8% of the cell, where the density is under 0.001 electrons per bohr³.", "The remaining notes are on the crystal's structure and ground state.", "The magnetic order is undecided, since the lowest states are too close to rank with confidence.", "The gap depends on the order: in r²SCAN and on the same k-points, another state, with opposed spins and no net moment, has a gap that is 0.10 eV wider.", "Without a U, the gap in r²SCAN of a compound with moments on an open d shell can be several times too narrow."]}, "run_times": {"this_property": ["Our DFT code, r²SCAN single point with Bader charges (34 atoms, 128 k-points, spin-polarised): 51 s on 16 vCPUs (AMD EPYC)."]}}